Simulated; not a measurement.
{"material": "P6/mmm ZrB₂(10-11) on Im-3 CoSb₃(110)", "family": "metals on semiconductors and insulators", "design": {"substrate": "CoSb3", "film": "ZrB2", "fit": 1}, "method": "One abrupt interface between two stoichiometric slabs in vacuum, at 0 K, with the film strained to the substrate. Indices are on the axes of each space group's standard setting. Each crystal was relaxed beforehand in r²SCAN+rVV10 in VASP. The learned potential PET-MAD ranked its faces and endings, and with D3 chose the arrangement, and but for magnetic metals and some other magnets set the film's thinning and inner displacements and each slab's far face, which DFT holds as they are. r²SCAN+rVV10 in our DFT code (PAW, 480 eV, dipole correction) relaxed up to 6 Å on each side of the interface, and the same atoms of each slab alone, for up to three pairs of endings. The values are those of the pair with the highest work of separation less the cost of its two cuts, which is the potential's less what the bare slabs gain in DFT. That pair's bare substrate is then looked up in a table, made once beforehand, of the slabs that this library's calculations relaxed for the same cut of that face. The lowest in the same cell and on the same k-mesh is taken, unless one on another mesh, or in a smaller cell that tiles this one, is clearly lower. Any with more paired anions is passed over. The table's slab is run as it stands, in this cell and on this k-mesh, and here it's 0.36 J/m² lower than the search's own. So the work of separation, the substrate's bare levels and the dipole are that slab's. The bare film is the search's own, and may not be its lowest. The field that carries the joined cell's band edges to the interface is still fitted with the search's own slab. Band edges are those of the unstrained bulk crystals in HSE06, plus any spin–orbit shift, lined up by the atoms' potentials in each slab's middle, and followed to the interface along any field there. The spin–orbit shifts of CoSb₃ are from r²SCAN in VASP.", "check_against_measurements": {"summary": "The barriers were compared with published measurements on 249 pairs, whatever face was measured and with a pair's two barriers related by its measured gap, and were 0.45 eV off for electrons and 0.53 for holes (root mean square), with the largest misses on wide gaps. Their differences between two substrates under one metal beat predicting none, though for electrons only narrowly without the gaps of over 5 eV, but those between two metals on one substrate didn't: they were 0.44 eV off against 0.38, though 70% of those measured at 0.2 eV or more had the right sign. The works were compared with those of 62 pairs, mostly from liquid drops on ceramics or glass and then raised by 28% (the median by which the solid metals' calculated surface energies exceed their liquids' measured surface tensions), and were 0.76 J/m² too high on average, most of all on nitrides, SiC and diamond, and their differences were worse than predicting none (1.04 against 0.54 J/m²). The dipole is unchecked. Where two metals' barriers were calculated to differ by 0.65 eV or more, the measured difference was typically a third of that, so a ranking of metals is the calculation's, and may not hold in real contacts. The 25 electron barriers that were calculated at 0.6 eV or less, with 1.5 eV or more for holes, were 0.5 eV too low on average. About a fifth of the library was added after this comparison: most of its magnets, ordered alloys and semimetals, every crystal of over 24 atoms, and those with Pr, Nd or a noble gas. Eleven electron barriers with those metals, seven of them Cr's, were then 0.77 eV off, or 0.43 without Cr on BN, which was 2.2 eV too low. Three more were stopped unfinished.", "properties": {"electron barrier": {"bar": "missed, with an error in a change of substrate of 0.63 eV, against a bar of 0.40 and 1.31 for predicting no change", "least_change_taken_as_resolved": "0.65 eV"}, "hole barrier": {"bar": "missed, with an error in a change of substrate of 0.80 eV, against a bar of 0.40 and 1.71 for predicting no change", "least_change_taken_as_resolved": "0.8 eV"}}, "failed": {"a barrier's change between two metals on one substrate": "an error of 0.44 eV, against a bar of 0.40 and 0.38 for predicting no change", "work of separation": "an error in a change of 1.04 J/m², against a bar of 0.45 and 0.54 for predicting no change"}}, "known_limit": "Against measurements of liquid metals on crystals with a gap, this method's works of separation did worse than predicting no change. They are those of ideal, clean faces, and can be many times the measured ones, above all on diamond, SiC and nitrides.", "warnings": ["Nothing tests how far the two crystals would react in time, or whether this interface could be grown. Other faces, endings or oxygen contents can give very different values."], "caution": "Some of these results are doubtful; see the notes after them.", "substrate": {"formula": "CoSb3", "space_group": "Im-3", "lattice_lengths_A": [9.019, 9.019, 9.019], "face": "(110)", "cells_in_the_ending": 1, "outer_planes_before_relaxing": "Co, Sb₃ at 1.0 Å, Sb₂ at 2.1 Å (the cut goes through a plane of Co₂, and leaves it partly filled, with Co)", "on_the_relaxed_bare_face": "each element's outermost atom lies at a depth of 0.0 Å for Sb and 1.4 Å for Co", "hse06_gap_eV": 0.76, "r2scan_rvv10_gap_without_spin_orbit_coupling_eV": 0.49, "spin_orbit_coupling_included": true, "bare_ionisation_energy_eV": 4.65, "bare_electron_affinity_eV": 3.89}, "film": {"formula": "ZrB2", "space_group": "P6/mmm", "lattice_lengths_A": [3.165, 3.165, 3.547], "face": "(10-11)", "cells_in_the_ending": 1, "outer_planes_before_relaxing": "B, Zr at 0.4 Å, B at 0.7 Å, B at 2.2 Å", "on_the_relaxed_bare_face": "each element's outermost atom lies at a depth of 0.0 Å for B and 0.2 Å for Zr", "note": "The lattice lengths are the unstrained crystal's, and the bare levels the strained film's.", "bare_work_function_eV": 4.14}, "fit": "8 cells of ZrB₂(10-11) on 2 of CoSb₃(110), with [10-1-2] along [001], in 115.0 Å² and 272 atoms; the film is strained by +0.8% and +0.6% in the plane and +0.0% along its normal", "values": {"electron_barrier_eV": 0.51, "hole_barrier_eV": 0.25, "work_of_separation_J_per_m2": 1.98, "shortest_distance_across_A": 1.97, "interface_dipole_eV": -0.25}, "standard_errors": {}, "definitions": {"electron_barrier_eV": "The substrate's conduction edge less the Fermi level.", "hole_barrier_eV": "The Fermi level less the substrate's valence edge.", "work_of_separation_J_per_m2": "The energy to part the interface into two relaxed slabs, with the film still strained.", "shortest_distance_across_A": "The shortest distance between an atom of the substrate and one of the film.", "interface_dipole_eV": "How far joining raises the film's levels against the substrate's, from where a common vacuum level puts them."}, "search": ["the learned potential PET-MAD, with D3's dispersion, relaxed 32 placings of 2 pairs of endings, and has a work of separation of 2.66 J/m² for this one, against its own bare slabs", "CoSb₃ ends, before relaxing and in one cell of its face, in Co, Sb₃ at 1.0 Å, Sb₂ at 2.1 Å (the cut goes through a plane of Co₂, and leaves it partly filled, with Co)", "ZrB₂ ends, before relaxing and in one cell of its face, in B, Zr at 0.4 Å, B at 0.7 Å, B at 2.2 Å"], "other_endings": ["with CoSb₃ ending in CoSb, Sb₂ at 1.1 Å, Sb₃ at 2.1 Å (the cut goes through a plane of Co₂Sb₂, and leaves it partly filled, with CoSb), the search's own cells rank 0.12 J/m² behind in the same DFT, and that pair was taken no further"], "bonding": "shortest distance across 1.97 Å (B–Co, the film's atom first); contacts within 1.17 times their covalent radii and 0.7 Å of both atoms' shortest: B–Co 5.2 per nm² at 1.97–2.19 Å, B–Sb 4.3 per nm² at 2.27–2.50 Å, Zr–Sb 5.2 per nm² at 2.79–3.57 Å", "structure": {"cell_A": [[5.207, 7.364, 0.0], [-10.415, 7.364, 0.0], [0.0, 0.0, 51.2]], "symbols": "Co Sb Sb Sb Sb Sb Sb Co Co Sb Sb Sb Sb Sb Sb Co Co Sb Sb Sb Sb Sb Sb Co Co Sb Sb Sb Sb Sb Sb Co Co Sb Sb Sb Sb Sb Sb Co Co Sb Sb Sb Sb Sb Sb Co Co Sb Sb Sb Sb Sb Sb Co Co Sb Sb Sb Sb Sb Sb Co Co Sb Sb Sb Sb Sb Sb Co Co Sb Sb Sb Sb Sb Sb Co Co Sb Sb Sb Sb Sb Sb Co Co Sb Sb Sb Sb Sb Sb Co Co Sb Sb Sb Sb Sb Sb Co Co Sb Sb Sb Sb Sb Sb Co Co Sb Sb Sb Sb Sb Sb Co Co Sb Sb Sb Sb Sb Sb Co B Zr B B Zr B B Zr B B Zr B B Zr B B Zr B B Zr B B Zr B B Zr B B Zr B B Zr B B Zr B B Zr B B Zr B B Zr B B Zr B B Zr B B Zr B B Zr B B Zr B B Zr B B Zr B B Zr B B Zr B B Zr B B Zr B B Zr B B Zr B B Zr B B Zr B B Zr B B Zr B B Zr B B Zr B B Zr B B Zr B B Zr B B Zr B B Zr B B Zr B B Zr B B Zr B B Zr B B Zr B B Zr B B Zr B B Zr B B Zr B", "substrate_atoms": 128, "positions_from_the_learned_potential_A": [[-6.56, 7.43, 6.78], [-7.86, 9.31, 7.5], [-6.03, 11.58, 7.55], [0.07, 5.48, 7.56], [-5.14, 7.42, 8.68], [-3.62, 9.86, 8.67], [-1.63, 6.69, 9.57], [-6.48, 12.87, 9.68], [1.28, 1.85, 9.66], [1.73, 4.32, 9.72], [-5.28, 10.99, 10.79], [-6.93, 8.63, 10.74], [0.05, 5.49, 11.76], [0.03, 1.81, 11.85], [3.52, 6.73, 11.87], [-1.3, 3.68, 12.88], [-6.51, 7.36, 12.88], [-5.25, 12.92, 13.89], [-8.72, 8.0, 13.89], [-5.25, 9.23, 13.99], [0.04, 3.74, 15.01], [1.69, 6.08, 15.01], [-6.9, 10.4, 16.02], [1.3, 1.84, 16.07], [3.91, 5.52, 16.07], [-3.51, 8.01, 16.12], [-0.04, 7.31, 17.13], [-1.69, 4.97, 17.13], [-5.17, 9.18, 18.14], [2.64, 5.49, 18.24], [0.91, 3.04, 18.24], [-6.51, 7.36, 19.26], [-1.3, 3.68, 19.26], [-7.85, 9.24, 20.27], [-6.12, 11.69, 20.27], [-0.04, 5.55, 20.37], [-5.17, 7.42, 21.39], [-3.51, 9.76, 21.39], [-1.69, 6.72, 22.4], [3.91, 5.52, 22.45], [1.3, 1.84, 22.45], [1.69, 4.33, 22.49], [-5.25, 10.99, 23.51], [-6.9, 8.65, 23.51], [0.04, 5.5, 24.52], [0.04, 1.81, 24.62], [3.51, 6.72, 24.62], [-1.3, 3.68, 25.64], [-6.51, 7.36, 25.64], [-5.22, 12.94, 26.58], [-8.72, 8.01, 26.64], [-5.24, 9.23, 26.68], [0.01, 3.77, 27.76], [1.65, 6.11, 27.79], [-7.02, 10.54, 28.46], [-9.1, 9.22, 28.8], [3.93, 5.58, 28.68], [-3.6, 8.06, 28.86], [-0.06, 7.24, 30.05], [-1.7, 4.87, 29.94], [-5.54, 9.43, 30.67], [3.25, 5.5, 31.08], [1.17, 3.1, 30.95], [-1.09, 3.42, 31.88], [1.25, 7.43, 6.78], [-0.05, 9.31, 7.5], [-3.43, 4.22, 7.55], [-7.74, 5.48, 7.56], [2.67, 7.42, 8.68], [-1.02, 2.5, 8.67], [-9.44, 6.69, 9.57], [-3.87, 5.5, 9.68], [-1.32, 9.21, 9.66], [-6.08, 4.32, 9.72], [-2.68, 3.63, 10.79], [0.88, 8.63, 10.74], [-2.55, 12.85, 11.76], [-2.57, 9.17, 11.85], [-4.29, 6.73, 11.87], [-3.91, 11.05, 12.88], [1.3, 7.36, 12.88], [-2.64, 5.55, 13.89], [-0.91, 8.0, 13.89], [2.57, 9.23, 13.99], [-2.57, 11.1, 15.01], [-6.12, 6.08, 15.01], [0.91, 10.4, 16.02], [-1.3, 9.21, 16.07], [-3.91, 5.52, 16.07], [4.3, 8.01, 16.12], [-7.85, 7.31, 17.13], [-4.3, 12.33, 17.13], [-2.57, 1.81, 18.14], [-5.17, 5.49, 18.24], [-1.69, 10.41, 18.24], [1.3, 7.36, 19.26], [-3.91, 11.05, 19.26], [-0.04, 9.24, 20.27], [-3.51, 4.32, 20.27], [-2.64, 12.91, 20.37], [2.64, 7.42, 21.39], [-0.91, 2.4, 21.39], [-4.3, 14.09, 22.4], [-3.91, 5.52, 22.45], [-1.3, 9.21, 22.45], [-6.12, 4.33, 22.49], [-2.64, 3.62, 23.51], [0.91, 8.65, 23.51], [-7.77, 5.5, 24.52], [-2.57, 9.17, 24.62], [-4.3, 6.72, 24.62], [-3.91, 11.05, 25.64], [1.3, 7.36, 25.64], [-2.66, 5.55, 26.68], [-0.92, 7.98, 26.7], [2.5, 9.28, 26.75], [-2.52, 11.06, 27.77], [-6.13, 6.07, 27.76], [0.81, 10.42, 28.8], [-1.33, 9.14, 28.9], [-3.92, 5.54, 28.89], [-0.88, 0.67, 28.77], [-7.76, 7.35, 30.03], [-4.25, 12.39, 29.73], [2.61, 9.01, 30.9], [-5.03, 5.67, 31.04], [-1.97, 9.79, 31.4], [-5.0, 11.58, 31.9], [-5.89, 13.01, 44.42], [2.12, 5.0, 44.18], [3.58, 7.06, 43.95], [4.24, 8.01, 42.4], [-6.01, 12.84, 42.0], [1.97, 4.79, 41.7], [2.61, 5.7, 40.23], [4.08, 7.78, 39.87], [-6.18, 12.6, 39.52], [-5.53, 13.52, 38.07], [2.44, 5.46, 37.71], [3.91, 7.53, 37.36], [-7.17, 11.21, 35.9], [-5.7, 13.29, 35.56], [2.27, 5.24, 35.16], [2.93, 6.21, 33.74], [-7.29, 10.97, 33.38], [-5.81, 13.08, 33.11], [1.92, 7.48, 44.42], [-0.48, 6.84, 44.18], [0.98, 8.91, 43.95], [1.64, 9.85, 42.4], [1.8, 7.31, 42.0], [-0.64, 6.63, 41.7], [0.01, 7.54, 40.23], [1.48, 9.62, 39.87], [1.64, 7.08, 39.52], [2.28, 8.0, 38.07], [-0.16, 7.3, 37.71], [1.3, 9.38, 37.37], [0.66, 5.69, 35.86], [2.12, 7.77, 35.6], [-0.31, 7.07, 35.16], [0.36, 8.01, 33.7], [0.51, 5.5, 33.24], [1.97, 7.6, 33.16], [0.62, 2.88, 44.42], [-1.78, 2.24, 44.18], [-0.33, 4.3, 43.95], [0.34, 5.24, 42.4], [0.5, 2.71, 42.0], [-1.94, 2.03, 41.7], [-1.29, 2.94, 40.23], [0.18, 5.02, 39.87], [0.33, 2.48, 39.52], [0.98, 3.39, 38.07], [-1.46, 2.7, 37.72], [0.01, 4.77, 37.35], [-0.65, 1.08, 35.9], [0.83, 3.16, 35.56], [-1.62, 2.47, 35.22], [-0.96, 3.43, 33.85], [-0.81, 0.91, 33.38], [0.62, 2.91, 33.14], [-0.68, 9.33, 44.42], [-3.09, 8.69, 44.18], [-1.63, 10.75, 43.95], [-0.96, 11.69, 42.4], [-0.8, 9.16, 42.0], [-3.24, 8.47, 41.7], [-2.59, 9.38, 40.23], [-1.12, 11.46, 39.87], [-0.97, 8.92, 39.52], [-0.32, 9.84, 38.07], [-2.76, 9.14, 37.72], [-1.3, 11.22, 37.36], [-1.95, 7.53, 35.89], [-0.49, 9.6, 35.59], [-2.93, 8.9, 35.21], [-2.26, 9.86, 33.88], [-2.08, 7.36, 33.36], [-0.6, 9.38, 33.18], [-1.98, 4.72, 44.42], [-4.39, 4.08, 44.18], [-2.93, 6.14, 43.95], [-2.26, 7.09, 42.4], [-2.1, 4.55, 42.0], [-4.54, 3.87, 41.7], [-3.89, 4.78, 40.23], [-2.43, 6.86, 39.87], [-2.27, 4.32, 39.52], [-1.62, 5.24, 38.07], [-4.07, 4.54, 37.72], [-2.6, 6.61, 37.35], [-3.25, 2.93, 35.92], [-1.78, 5.02, 35.58], [-4.23, 4.32, 35.21], [-3.55, 5.26, 33.72], [-3.38, 2.77, 33.43], [-1.93, 4.79, 33.14], [-3.28, 11.17, 44.42], [-5.69, 10.53, 44.18], [-4.23, 12.59, 43.95], [-3.57, 13.53, 42.4], [-3.41, 11.0, 42.0], [-5.84, 10.31, 41.7], [-5.2, 11.22, 40.23], [-3.73, 13.3, 39.87], [-3.57, 10.76, 39.52], [-2.92, 11.68, 38.07], [-5.37, 10.98, 37.72], [-3.91, 13.06, 37.35], [-4.56, 9.36, 35.92], [-3.09, 11.45, 35.58], [-5.54, 10.74, 35.22], [-4.87, 11.7, 33.84], [-4.68, 9.19, 33.4], [-3.25, 11.24, 33.1], [-4.58, 6.56, 44.42], [-6.99, 5.92, 44.18], [-5.53, 7.99, 43.95], [-4.87, 8.93, 42.4], [-4.71, 6.39, 42.0], [-7.15, 5.71, 41.7], [-6.5, 6.62, 40.23], [-5.03, 8.7, 39.87], [-4.87, 6.16, 39.52], [-4.23, 7.08, 38.07], [-6.67, 6.38, 37.71], [-5.2, 8.45, 37.36], [-5.86, 4.78, 35.91], [-4.39, 6.84, 35.55], [-6.84, 6.15, 35.18], [-6.18, 7.1, 33.72], [-6.01, 4.53, 33.41], [-4.54, 6.64, 33.09], [-7.19, 8.4, 44.42], [-9.59, 7.76, 44.18], [-8.14, 9.83, 43.95], [-7.47, 10.77, 42.4], [-7.31, 8.23, 42.0], [-9.75, 7.55, 41.7], [-9.1, 8.46, 40.23], [-7.63, 10.54, 39.87], [-7.48, 8.0, 39.52], [-6.83, 8.92, 38.07], [-9.28, 8.22, 37.71], [-7.81, 10.3, 37.36], [-8.46, 6.61, 35.88], [-7.0, 8.68, 35.6], [-9.43, 7.97, 35.17], [-8.77, 8.88, 33.7], [-8.6, 6.39, 33.28], [-7.14, 8.45, 33.18]], "relaxed_positions_A": [[-6.56, 7.43, 6.78], [-7.86, 9.31, 7.5], [-6.03, 11.58, 7.55], [0.07, 5.48, 7.56], [-5.14, 7.42, 8.68], [-3.62, 9.86, 8.67], [-1.63, 6.69, 9.57], [-6.48, 12.87, 9.68], [1.28, 1.85, 9.66], [1.73, 4.32, 9.72], [-5.28, 10.99, 10.79], [-6.93, 8.63, 10.74], [0.05, 5.49, 11.76], [0.03, 1.81, 11.85], [3.52, 6.73, 11.87], [-1.3, 3.68, 12.88], [-6.51, 7.36, 12.88], [-5.25, 12.92, 13.89], [-8.72, 8.0, 13.89], [-5.25, 9.23, 13.99], [0.04, 3.74, 15.01], [1.69, 6.08, 15.01], [-6.9, 10.4, 16.02], [1.3, 1.84, 16.07], [3.91, 5.52, 16.07], [-3.51, 8.01, 16.12], [-0.04, 7.31, 17.13], [-1.69, 4.97, 17.13], [-5.17, 9.18, 18.14], [2.64, 5.49, 18.24], [0.91, 3.04, 18.24], [-6.51, 7.36, 19.26], [-1.3, 3.68, 19.26], [-7.85, 9.24, 20.27], [-6.12, 11.69, 20.27], [-0.04, 5.55, 20.37], [-5.17, 7.42, 21.39], [-3.51, 9.76, 21.39], [-1.69, 6.72, 22.4], [3.91, 5.52, 22.45], [1.3, 1.84, 22.45], [1.69, 4.33, 22.49], [-5.25, 10.99, 23.51], [-6.9, 8.65, 23.51], [0.04, 5.5, 24.52], [0.04, 1.81, 24.62], [3.51, 6.72, 24.62], [-1.3, 3.68, 25.64], [-6.51, 7.36, 25.64], [-5.21, 12.94, 26.58], [-8.71, 7.99, 26.64], [-5.24, 9.23, 26.7], [0.02, 3.75, 27.74], [1.66, 6.1, 27.79], [-7.01, 10.52, 28.49], [-9.11, 9.2, 28.78], [3.93, 5.58, 28.67], [-3.6, 8.06, 28.86], [-0.03, 7.25, 30.0], [-1.63, 4.86, 29.91], [-5.55, 9.44, 30.72], [3.27, 5.45, 31.09], [1.13, 3.08, 30.94], [-1.07, 3.45, 31.9], [1.25, 7.43, 6.78], [-0.05, 9.31, 7.5], [-3.43, 4.22, 7.55], [-7.74, 5.48, 7.56], [2.67, 7.42, 8.68], [-1.02, 2.5, 8.67], [-9.44, 6.69, 9.57], [-3.87, 5.5, 9.68], [-1.32, 9.21, 9.66], [-6.08, 4.32, 9.72], [-2.68, 3.63, 10.79], [0.88, 8.63, 10.74], [-2.55, 12.85, 11.76], [-2.57, 9.17, 11.85], [-4.29, 6.73, 11.87], [-3.91, 11.05, 12.88], [1.3, 7.36, 12.88], [-2.64, 5.55, 13.89], [-0.91, 8.0, 13.89], [2.57, 9.23, 13.99], [-2.57, 11.1, 15.01], [-6.12, 6.08, 15.01], [0.91, 10.4, 16.02], [-1.3, 9.21, 16.07], [-3.91, 5.52, 16.07], [4.3, 8.01, 16.12], [-7.85, 7.31, 17.13], [-4.3, 12.33, 17.13], [-2.57, 1.81, 18.14], [-5.17, 5.49, 18.24], [-1.69, 10.41, 18.24], [1.3, 7.36, 19.26], [-3.91, 11.05, 19.26], [-0.04, 9.24, 20.27], [-3.51, 4.32, 20.27], [-2.64, 12.91, 20.37], [2.64, 7.42, 21.39], [-0.91, 2.4, 21.39], [-4.3, 14.09, 22.4], [-3.91, 5.52, 22.45], [-1.3, 9.21, 22.45], [-6.12, 4.33, 22.49], [-2.64, 3.62, 23.51], [0.91, 8.65, 23.51], [-7.77, 5.5, 24.52], [-2.57, 9.17, 24.62], [-4.3, 6.72, 24.62], [-3.91, 11.05, 25.64], [1.3, 7.36, 25.64], [-2.65, 5.56, 26.68], [-0.93, 7.97, 26.7], [2.49, 9.28, 26.75], [-2.53, 11.07, 27.76], [-6.12, 6.09, 27.81], [0.79, 10.45, 28.79], [-1.34, 9.15, 28.88], [-3.89, 5.53, 28.89], [-0.9, 0.66, 28.76], [-7.8, 7.35, 30.01], [-4.25, 12.4, 29.71], [2.65, 9.03, 30.91], [-4.83, 5.63, 31.14], [-1.96, 9.76, 31.44], [-4.95, 11.58, 31.91], [-5.88, 13.03, 44.47], [2.12, 5.03, 44.22], [3.58, 7.09, 43.99], [4.25, 8.03, 42.44], [-6.01, 12.86, 42.05], [1.97, 4.81, 41.74], [2.62, 5.73, 40.27], [4.08, 7.8, 39.92], [-6.17, 12.63, 39.56], [-5.53, 13.54, 38.12], [2.45, 5.49, 37.75], [3.92, 7.56, 37.4], [-7.16, 11.24, 35.93], [-5.7, 13.32, 35.58], [2.28, 5.27, 35.19], [2.95, 6.23, 33.77], [-7.29, 10.99, 33.39], [-5.79, 13.12, 33.14], [1.93, 7.51, 44.47], [-0.48, 6.87, 44.22], [0.98, 8.93, 43.99], [1.64, 9.87, 42.44], [1.8, 7.34, 42.05], [-0.64, 6.65, 41.74], [0.01, 7.57, 40.27], [1.48, 9.64, 39.92], [1.64, 7.1, 39.56], [2.29, 8.02, 38.12], [-0.15, 7.32, 37.76], [1.31, 9.41, 37.41], [0.66, 5.72, 35.91], [2.13, 7.81, 35.63], [-0.3, 7.1, 35.2], [0.36, 8.03, 33.75], [0.5, 5.52, 33.31], [1.96, 7.6, 33.21], [0.62, 2.91, 44.47], [-1.78, 2.27, 44.22], [-0.32, 4.33, 43.99], [0.34, 5.27, 42.44], [0.5, 2.74, 42.05], [-1.94, 2.05, 41.74], [-1.29, 2.96, 40.27], [0.18, 5.04, 39.92], [0.33, 2.5, 39.56], [0.98, 3.42, 38.12], [-1.46, 2.72, 37.76], [0.01, 4.8, 37.39], [-0.64, 1.11, 35.93], [0.83, 3.18, 35.58], [-1.61, 2.5, 35.24], [-0.96, 3.47, 33.88], [-0.8, 0.94, 33.4], [0.63, 2.95, 33.18], [-0.68, 9.35, 44.47], [-3.08, 8.71, 44.22], [-1.63, 10.77, 43.99], [-0.96, 11.71, 42.44], [-0.8, 9.18, 42.05], [-3.24, 8.49, 41.74], [-2.59, 9.41, 40.27], [-1.12, 11.48, 39.92], [-0.97, 8.94, 39.56], [-0.32, 9.86, 38.12], [-2.76, 9.17, 37.76], [-1.29, 11.25, 37.4], [-1.94, 7.55, 35.92], [-0.47, 9.63, 35.61], [-2.92, 8.93, 35.25], [-2.25, 9.9, 33.92], [-2.08, 7.37, 33.38], [-0.61, 9.41, 33.22], [-1.98, 4.75, 44.47], [-4.39, 4.11, 44.22], [-2.93, 6.17, 43.99], [-2.26, 7.11, 42.44], [-2.1, 4.58, 42.05], [-4.54, 3.89, 41.74], [-3.89, 4.8, 40.27], [-2.43, 6.88, 39.92], [-2.27, 4.34, 39.56], [-1.62, 5.26, 38.12], [-4.06, 4.57, 37.76], [-2.59, 6.64, 37.4], [-3.25, 2.96, 35.95], [-1.77, 5.04, 35.61], [-4.22, 4.36, 35.24], [-3.54, 5.3, 33.78], [-3.39, 2.79, 33.46], [-1.91, 4.83, 33.17], [-3.28, 11.19, 44.47], [-5.69, 10.55, 44.22], [-4.23, 12.61, 43.99], [-3.57, 13.55, 42.44], [-3.4, 11.02, 42.05], [-5.84, 10.33, 41.74], [-5.2, 11.25, 40.27], [-3.73, 13.33, 39.92], [-3.57, 10.79, 39.56], [-2.92, 11.7, 38.12], [-5.37, 11.01, 37.76], [-3.9, 13.09, 37.39], [-4.55, 9.39, 35.95], [-3.09, 11.47, 35.6], [-5.53, 10.78, 35.25], [-4.85, 11.73, 33.86], [-4.67, 9.21, 33.44], [-3.23, 11.28, 33.14], [-4.58, 6.59, 44.47], [-6.99, 5.95, 44.22], [-5.53, 8.01, 43.99], [-4.87, 8.95, 42.44], [-4.71, 6.42, 42.05], [-7.14, 5.73, 41.74], [-6.5, 6.65, 40.27], [-5.03, 8.72, 39.92], [-4.87, 6.18, 39.56], [-4.22, 7.1, 38.12], [-6.66, 6.41, 37.76], [-5.2, 8.48, 37.41], [-5.85, 4.81, 35.94], [-4.39, 6.87, 35.58], [-6.84, 6.19, 35.22], [-6.18, 7.13, 33.77], [-6.01, 4.56, 33.42], [-4.53, 6.69, 33.16], [-7.19, 8.43, 44.47], [-9.59, 7.79, 44.22], [-8.14, 9.85, 43.99], [-7.47, 10.79, 42.44], [-7.31, 8.26, 42.05], [-9.75, 7.57, 41.74], [-9.1, 8.49, 40.27], [-7.63, 10.56, 39.92], [-7.48, 8.02, 39.56], [-6.83, 8.94, 38.12], [-9.27, 8.25, 37.76], [-7.8, 10.34, 37.4], [-8.46, 6.64, 35.92], [-6.99, 8.72, 35.62], [-9.42, 8.01, 35.22], [-8.77, 8.92, 33.75], [-8.6, 6.42, 33.36], [-7.14, 8.46, 33.21]], "largest_force_eV_per_A": 0.071}, "notes_on_the_results": {"warnings": ["The slab of CoSb₃ carries a field, by which its levels are put 0.13 eV lower at the interface than in its middle. The values are less sure for that.", "Alone, the slab of CoSb₃ has states deep in its gap, as a face that isn't fully reconstructed does. Its bare levels, the dipole and the work may therefore be far from a real surface's, and so may the line-up where the crystals hardly bond.", "The crystals have begun to react or mix, and the values include that. These atoms have lost at least half of their shortest bonds to their own crystal, and are bonded to the other: 1 Sb of CoSb₃ (from Co to B).", "Alone, the slab of CoSb₃ has rearranged, moving an atom of Co by 2.3 Å. Its bare levels are that slab's, and the work is measured against it.", "The method joins the film to the table's slab again only where under 0.5 J/m² of work is left, so this joined cell is the search's own, and may not be the lowest. A lower one would have a higher work, and could have another line-up and dipole.", "The comparison with measurements had each search's own bare slabs and joined cell, so it doesn't test a work that is found this way.", "The comparison with measurements had no search of the whole zone, and took every spin–orbit shift from r²SCAN, so it doesn't test how the edges of CoSb₃ are found here."]}, "run_times": ["structure search with the learned potential PET-MAD and D3 (272 atoms): 435 s on 16 vCPUs (AMD EPYC).", "r²SCAN+rVV10 potentials and edges of a bulk crystal in our DFT code (16 atoms): 6 s on 16 vCPUs (AMD EPYC).", "HSE06 band edges of a bulk crystal in our DFT code (16 atoms): 13 s on 16 vCPUs (AMD EPYC).", "r²SCAN+rVV10 relaxation of a slab in our DFT code, 5 runs (128 to 272 atoms): 227 to 1,437 s each on 16 vCPUs (AMD EPYC, Intel Xeon).", "r²SCAN+rVV10 single point of a slab in our DFT code, 2 runs (272 atoms): 830 to 1,088 s each on 60 vCPUs (Intel Xeon).", "r²SCAN+rVV10 single point of a slab in our DFT code, 3 runs (128 to 144 atoms): 103 to 549 s each on 16 vCPUs (AMD EPYC, Intel Xeon).", "r²SCAN+rVV10 single point of the table's slab in our DFT code (128 atoms): 1,152 s on 16 vCPUs (Intel Xeon).", "HSE06 band edges of CoSb₃, at listed points and over the zone, in our DFT code (16 atoms): 22 s on 16 vCPUs (Intel Xeon)."]}